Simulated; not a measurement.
{"formula": "Na4Sr2GeP4", "space_group": "Cc", "property": "orbital make-up of the electronic states", "method": {"name": "r²SCAN+rVV10, with Löwdin's projections of the states", "program": "our DFT code", "known_error": "In our tests on 61 crystals, our DFT code and VASP agreed within 0.05 eV on a centre and 1 point on a share nine times in ten, but another choice of orbitals often changes a share by 10 to 60% of itself, and typically moves a centre by 0.1 eV, or by 0.3 for an early metal's d and 0.7 for a metal's p."}, "notes": ["Our DFT code projects the states on free atoms' orbitals, made orthogonal by Löwdin's method, and our own script averages over energy, so counts and shares are approximate.", "A shell's centre is the mean energy of the middle 80% of its filled states, over all its element's atoms, and its marks are the means around their 10% and 90% points. Its count includes its share of the bonds, so a formally empty shell has one too.", "Energies are from the valence-band top, and states are counted down to −17 eV. A shell may have gaps between its marks, so its centre is a mean and needn't be a level. Weight in a distant band can pull a mark far out, and the centre too.", "The shares of the highest filled and the lowest empty state are means over any states that are degenerate with them. Those within 0.3 eV can differ, since a flatter band nearby can outweigh that state.", "The empty d shell of Sr is projected on for the shares, and not for the counts.", "The d shell of Sr is wide enough to take in part of the neighbours' states, so its weight in the filled states can be too high."], "caution": "Some of these results are doubtful; see the notes after them.", "values": {"filled_shells": {"Ge 4s": {"electrons_per_atom": 1.3, "centre_eV": -9.38, "lower_mark_eV": -11.5, "upper_mark_eV": -6.0}, "Ge 4p": {"electrons_per_atom": 2.6, "centre_eV": null, "lower_mark_eV": null, "upper_mark_eV": -2.5}, "P 3p": {"electrons_per_atom": 4.5, "centre_eV": -1.38, "lower_mark_eV": -3.5, "upper_mark_eV": -0.3}}, "shares_within_0.3_eV_of_the_valence_band_top_percent": {"P 3p": 90, "Sr 4d": 5, "the rest": 4}, "shares_within_0.3_eV_of_the_conduction_band_bottom_percent": {"P 3p": 20, "Ge 4s": 12, "Sr 4d": 8, "Ge 4p": 4, "the rest": 56}, "shares_of_the_highest_filled_state_percent": {"P 3p": 94, "Sr 4d": 3, "the rest": 3}, "shares_of_the_lowest_empty_state_percent": {"P 3p": 14, "Ge 4s": 11, "Sr 4d": 8, "Ge 4p": 4, "the rest": 63}}, "structure": {"cell": {"a": 9.296, "b": 16.093, "c": 7.266, "beta": 90.8}, "sites": [["Na", "4a", 0, 0.0709, 0], ["Na", "4a", 0.0849, 0.4235, 0.5362], ["Na", "4a", 0.0866, 0.2353, 0.6991], ["Na", "4a", 0.301, 0.3544, 0.0238], ["Sr", "4a", 0.0056, 0.2604, 0.1966], ["Sr", "4a", 0.2892, 0.0252, 0.6933], ["Ge", "4a", 0.3004, 0.1676, 0.312], ["P", "4a", 0.006, 0.4054, 0.9198], ["P", "4a", 0.0837, 0.0968, 0.4041], ["P", "4a", 0.2908, 0.3056, 0.4118], ["P", "4a", 0.2931, 0.1629, 0.9843]], "relaxed_in": "r²SCAN+rVV10", "starting_structure": "a guess, made by putting other elements into another crystal's structure, and relaxing or resizing it with learned potentials"}, "ground_state": {"method": "r²SCAN+rVV10", "program": "our DFT code", "energy_above_hull_meV_per_atom": 0, "magnetic_order": "none"}, "notes_on_the_results": {"notes": ["Part of Ge 4p lies far down, among the s bands, which pull its lower mark down to −9.2 eV, and can pull its centre too, which comes out at −4.87 eV, so neither is given as a value.", "The rest of the states lies in shells that aren't named, such as most elements' outer s, or in no orbital, as between the atoms. At the conduction-band bottom it is so large that the named shells are a poor description. Most metals' empty p shells aren't projected on, so their neighbours' counts and shares take in part of that weight.", "The remaining notes are on the crystal's structure and ground state.", "At its size, the gap in r²SCAN+rVV10 is typically 20 to 40% too narrow, by our tests, and can be under half the real one."]}, "run_times": {"this_property": ["Our DFT code, r²SCAN+rVV10 single point with density of states, 2 runs (22 atoms, 4×4×4 k-mesh, 392-point k-mesh for the density of states): 2.4 min each on 16 vCPUs (Intel Xeon).", "Of these, the runs added for the analysis of the shells (methods run: r²SCAN+rVV10) used 39 vCPU-minutes.", "Of these, the runs added for the analysis of the band edges (methods run: r²SCAN+rVV10) used 38 vCPU-minutes.", "A calculation may also rest on runs that weren't added for it."]}}